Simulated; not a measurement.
{"material": "Pnma YAlO₃(100) on P4₂/mnm RuIn₃(101)", "family": "junctions of semiconductors and insulators", "design": {"substrate": "RuIn3", "film": "YAlO3", "fit": 1}, "method": "One abrupt interface between two stoichiometric slabs in vacuum, at 0 K, with the film strained to the substrate. Indices are on the axes of each space group's standard setting. Each crystal was relaxed beforehand in r²SCAN+rVV10 in VASP. The learned potential PET-MAD ranked its faces and endings, and with D3 chose the arrangement, and but for magnetic metals and some other magnets set the film's thinning and inner displacements and each slab's far face, which DFT holds as they are. r²SCAN+rVV10 in our DFT code (PAW, 480 eV, dipole correction) relaxed up to 6 Å on each side of the interface, and the same atoms of each slab alone, for up to three pairs of endings. The values are those of the pair with the highest work of separation less the cost of its two cuts, which is the potential's less what the bare slabs gain in DFT. Band edges are those of the unstrained bulk crystals in HSE06, plus any spin–orbit shift from r²SCAN in VASP, lined up by the atoms' potentials in each slab's middle, and followed to the interface along any field there.", "check_against_measurements": {"summary": "The valence offsets were compared with published measurements on 103 pairs, whatever face was measured, and the conduction offsets on 40, many of them derived from measured gaps. They were 0.91 and 0.93 eV off (root mean square). Half of the valence offsets were within 0.38 eV, but 19 missed by over 1 eV, and the worst by 3.9 eV. Sorted afterwards, those with a face that is said to be made neutral by a partly filled plane, or with a warning of a field, did no better than predicting no change, and those with a gap of over 6 eV were about 1.2 eV off. The work and the dipole are unchecked. About a fifth of the library was added after this comparison: most of its magnets, ordered alloys and semimetals, every crystal of over 24 atoms, and those with Pr, Nd or a noble gas.", "properties": {"valence offset": {"bar": "missed, with a mean error in a change of 0.92 eV, against a bar of 0.35 and 1.76 for predicting no change", "least_change_taken_as_resolved": "0.95 eV"}, "conduction offset": {"bar": "missed, with a mean error in a change of 0.70 eV, against a bar of 0.35 and 1.42 for predicting no change", "least_change_taken_as_resolved": "0.95 eV"}}}, "warnings": ["Nothing tests how far the two crystals would react in time, or whether this interface could be grown. Other faces, endings or oxygen contents can give very different values."], "caution": "Some of these results are doubtful; see the notes after them.", "substrate": {"formula": "RuIn3", "space_group": "P4_2/mnm", "lattice_lengths_A": [7.008, 7.008, 7.279], "face": "(101)", "cells_in_the_ending": 1, "outer_planes_before_relaxing": "In, In₂ at 0.5 Å, Ru₂ at 1.7 Å, In₂ at 2.1 Å (the cut goes through a plane of In₂, and leaves it partly filled, with In)", "on_the_relaxed_bare_face": "each element's outermost atom lies at a depth of 0.0 Å for In and 1.5 Å for Ru", "hse06_gap_eV": 0.56, "r2scan_rvv10_gap_without_spin_orbit_coupling_eV": 0.38, "spin_orbit_coupling_included": true, "bare_ionisation_energy_eV": 4.57, "bare_electron_affinity_eV": 4.01}, "film": {"formula": "YAlO3", "space_group": "Pnma", "lattice_lengths_A": [5.308, 7.359, 5.168], "face": "(100)", "cells_in_the_ending": 1, "outer_planes_before_relaxing": "O₂, YAl₂O at 1.0 Å, YO at 1.3 Å, O₂ at 2.2 Å", "on_the_relaxed_bare_face": "each element's outermost atom lies at a depth of 0.0 Å for O, 0.5 Å for Y and 1.0 Å for Al", "note": "The lattice lengths are the unstrained crystal's, and the bare levels the strained film's.", "hse06_gap_eV": 7.36, "r2scan_rvv10_gap_without_spin_orbit_coupling_eV": 6.24, "spin_orbit_coupling_included": true, "bare_ionisation_energy_eV": 7.85, "bare_electron_affinity_eV": 0.49}, "fit": "2 cells of YAlO₃(100) on 1 of RuIn₃(101), with [010] along [010], in 70.8 Å² and 220 atoms; the film is strained by −2.2% and −4.8% in the plane and +3.2% along its normal", "values": {"valence_offset_eV": -4.21, "conduction_offset_eV": 2.58, "work_of_separation_J_per_m2": 0.99, "shortest_distance_across_A": 2.14, "interface_dipole_eV": -0.94, "alignment": "straddling (type I), with the lower conduction edge in RuIn₃ and the higher valence edge in RuIn₃"}, "standard_errors": {}, "definitions": {"valence_offset_eV": "The film's valence edge less the substrate's.", "conduction_offset_eV": "The film's conduction edge less the substrate's.", "work_of_separation_J_per_m2": "The energy to part the interface into two relaxed slabs, with the film still strained.", "shortest_distance_across_A": "The shortest distance between an atom of the substrate and one of the film.", "interface_dipole_eV": "How far joining raises the film's levels against the substrate's, from where a common vacuum level puts them."}, "search": ["the learned potential PET-MAD, with D3's dispersion, relaxed 48 placings of 3 pairs of endings, and has a work of separation of 0.97 J/m² for this one", "RuIn₃ ends, before relaxing and in one cell of its face, in In, In₂ at 0.5 Å, Ru₂ at 1.7 Å, In₂ at 2.1 Å (the cut goes through a plane of In₂, and leaves it partly filled, with In)", "YAlO₃ ends, before relaxing and in one cell of its face, in O₂, YAl₂O at 1.0 Å, YO at 1.3 Å, O₂ at 2.2 Å"], "other_endings": ["in the same DFT with RuIn₃ ending in In, In₂ at 0.4 Å, Ru₂ at 0.8 Å, In₂ at 2.0 Å (the cut goes through a plane of In₂, and leaves it partly filled, with In), which ranks 0.15 J/m² behind: valence offset −3.81 eV, conduction offset +2.99 eV, dipole −0.30 eV and work of separation 0.87 J/m², with a bare ionisation energy of 4.34 eV for RuIn₃ and O–In nearest across (its joined cell's furthest atom, of In, moved 1.57 Å; less sure, for states deep in a bare slab's gap and a rearranged joined cell)", "in the same DFT with RuIn₃ ending in In, In at 0.5 Å, In at 1.1 Å, Ru₂ at 2.3 Å (the cut goes through a plane of In₂, and leaves it partly filled, with In), which ranks 0.33 J/m² behind: valence offset −5.50 eV, conduction offset +1.30 eV, dipole −2.10 eV and work of separation 0.59 J/m², with a bare ionisation energy of 4.45 eV for RuIn₃ and O–In nearest across (its joined cell's furthest atom, of In, moved 1.95 Å; less sure, for a field in a slab, next to no gap in the joined cell, states deep in a bare slab's gap and a rearranged joined cell)"], "bonding": "shortest distance across 2.14 Å (O–In, the film's atom first); contacts within 1.17 times their covalent radii and 0.7 Å of both atoms' shortest: O–In 5.6 per nm² at 2.14–2.43 Å, Al–In 2.8 per nm² at 2.79–2.90 Å, Y–Ru 2.8 per nm² at 3.28–3.40 Å, Y–In 2.8 per nm² at 3.45–3.64 Å", "structure": {"cell_A": [[7.008, 0.0, 0.0], [0.0, 10.104, 0.0], [0.0, 0.0, 57.6]], "symbols": "In In In Ru Ru In In In In In In Ru Ru In In In In In In Ru Ru In In In In In In Ru Ru In In In In In In Ru Ru In In In In In In Ru Ru In In In In In In Ru Ru In In In In In In Ru Ru In In In In In In Ru Ru In In In In In In Ru Ru In In In O O Y O Al Al O Y O O O O Y O Al Al O Y O O O O Y O Al Al O Y O O O O Y O Al Al O Y O O O O Y O Al Al O Y O O O O Y O Al Al O Y O O O O Y O Al Al O Y O O O O Y O Al Al O Y O O O O Y O Al Al O Y O O O O Y O Al Al O Y O O O O Y O Al Al O Y O O O O Y O Al Al O Y O O O O Y O Al Al O Y O O O O Y O Al Al O Y O O", "substrate_atoms": 80, "positions_from_the_learned_potential_A": [[3.63, 2.98, 6.66], [4.43, 6.13, 6.97], [6.03, 0.99, 6.89], [1.07, 0.02, 8.33], [2.44, 4.94, 8.26], [1.06, 2.72, 8.5], [2.29, 7.78, 8.48], [3.54, 0.64, 8.83], [6.98, 5.75, 8.67], [6.0, 8.73, 9.25], [4.6, 3.76, 9.5], [5.91, 1.49, 9.78], [4.61, 6.53, 9.74], [2.35, 5.33, 10.9], [1.09, 0.24, 10.95], [3.52, 8.26, 11.4], [0.01, 3.19, 11.46], [4.59, 1.06, 11.99], [5.92, 6.11, 11.99], [1.09, 4.87, 13.18], [2.41, 9.92, 13.18], [1.09, 7.62, 13.55], [2.42, 2.57, 13.55], [3.5, 5.63, 13.96], [0.0, 0.58, 13.96], [5.92, 3.63, 14.38], [4.59, 8.68, 14.38], [5.92, 6.38, 14.75], [4.6, 1.33, 14.75], [2.42, 0.09, 15.94], [1.09, 5.14, 15.94], [3.5, 3.01, 16.49], [0.0, 8.06, 16.49], [4.59, 5.92, 17.03], [5.92, 0.87, 17.03], [1.09, 9.73, 18.23], [2.41, 4.68, 18.23], [1.09, 2.38, 18.6], [2.42, 7.43, 18.6], [3.5, 0.38, 19.01], [0.0, 5.44, 19.01], [5.92, 8.49, 19.42], [4.59, 3.44, 19.42], [5.92, 1.14, 19.8], [4.6, 6.19, 19.8], [2.42, 4.95, 20.99], [1.09, 10.0, 20.99], [3.5, 7.87, 21.54], [0.0, 2.81, 21.54], [4.59, 0.68, 22.08], [5.92, 5.73, 22.08], [1.09, 4.49, 23.28], [2.41, 9.54, 23.28], [1.09, 7.24, 23.65], [2.42, 2.19, 23.65], [3.5, 5.24, 24.06], [0.0, 0.19, 24.06], [5.92, 3.25, 24.47], [4.59, 8.3, 24.47], [5.92, 6.0, 24.85], [4.6, 0.95, 24.85], [2.44, 9.81, 26.05], [1.07, 4.78, 26.06], [3.57, 2.7, 26.55], [0.02, 7.7, 26.6], [4.56, 5.59, 27.08], [5.75, 0.45, 27.14], [1.11, 9.39, 28.32], [2.34, 4.3, 28.37], [1.08, 1.94, 28.0], [2.57, 7.26, 28.77], [3.44, 0.23, 29.42], [0.06, 5.45, 29.16], [5.72, 8.3, 29.52], [4.65, 3.23, 29.49], [5.9, 0.94, 29.77], [4.65, 5.94, 29.71], [2.67, 4.98, 31.01], [0.86, 9.68, 30.97], [0.56, 2.85, 30.57], [6.7, 6.41, 50.94], [3.43, 6.41, 50.94], [1.56, 7.34, 50.45], [5.06, 9.36, 50.32], [3.38, 9.92, 49.98], [6.75, 9.92, 49.98], [1.56, 4.73, 50.31], [5.06, 7.25, 49.75], [0.1, 8.3, 48.89], [3.02, 8.3, 48.89], [6.55, 5.71, 48.36], [3.58, 5.72, 48.36], [1.56, 9.65, 47.65], [5.06, 7.65, 47.41], [3.31, 7.24, 47.3], [6.81, 7.24, 47.29], [1.56, 6.81, 47.17], [5.06, 4.77, 46.91], [0.12, 8.74, 46.16], [3.0, 8.74, 46.15], [6.51, 6.21, 45.65], [3.62, 6.22, 45.65], [1.56, 7.3, 44.9], [5.06, 9.33, 44.67], [3.31, 9.76, 44.54], [6.81, 9.76, 44.54], [1.56, 5.13, 44.41], [5.06, 7.16, 44.18], [0.11, 8.25, 43.42], [3.0, 8.25, 43.42], [6.51, 5.72, 42.91], [3.62, 5.72, 42.92], [1.56, 9.69, 42.16], [5.06, 7.66, 41.92], [3.31, 7.23, 41.8], [6.81, 7.23, 41.8], [1.56, 6.81, 41.67], [5.06, 4.78, 41.44], [0.11, 8.74, 40.68], [3.0, 8.74, 40.68], [6.51, 6.21, 40.17], [3.62, 6.22, 40.18], [1.56, 7.3, 39.42], [5.06, 9.33, 39.19], [3.31, 9.76, 39.06], [6.81, 9.76, 39.06], [1.56, 5.13, 38.93], [5.06, 7.16, 38.7], [0.11, 8.24, 37.94], [3.0, 8.24, 37.94], [6.51, 5.72, 37.4], [3.61, 5.72, 37.4], [1.55, 9.68, 36.73], [5.06, 7.66, 36.42], [3.31, 7.23, 36.27], [6.81, 7.23, 36.27], [1.56, 6.8, 36.12], [5.07, 4.8, 35.94], [0.12, 8.77, 35.23], [2.99, 8.78, 35.24], [6.5, 6.23, 34.56], [3.63, 6.22, 34.58], [1.56, 7.25, 33.85], [5.05, 9.47, 33.53], [3.24, 9.64, 33.65], [6.84, 9.66, 33.68], [1.56, 5.14, 33.29], [4.99, 7.22, 32.74], [0.03, 8.23, 32.53], [3.07, 8.21, 32.58], [6.7, 1.36, 50.94], [3.43, 1.36, 50.94], [1.56, 2.29, 50.45], [5.06, 4.31, 50.32], [3.38, 4.87, 49.98], [6.75, 4.87, 49.98], [1.56, 9.78, 50.31], [5.06, 2.2, 49.75], [0.1, 3.25, 48.89], [3.02, 3.25, 48.89], [6.55, 0.66, 48.36], [3.58, 0.66, 48.36], [1.56, 4.59, 47.65], [5.06, 2.6, 47.41], [3.31, 2.19, 47.3], [6.81, 2.19, 47.29], [1.56, 1.76, 47.17], [5.06, 9.83, 46.91], [0.12, 3.69, 46.16], [3.0, 3.69, 46.15], [6.51, 1.16, 45.65], [3.62, 1.16, 45.65], [1.56, 2.25, 44.9], [5.06, 4.28, 44.67], [3.31, 4.71, 44.54], [6.81, 4.71, 44.54], [1.56, 0.08, 44.41], [5.06, 2.11, 44.18], [0.11, 3.2, 43.42], [3.0, 3.2, 43.42], [6.51, 0.67, 42.91], [3.62, 0.67, 42.92], [1.56, 4.64, 42.16], [5.06, 2.61, 41.92], [3.31, 2.18, 41.8], [6.81, 2.18, 41.8], [1.56, 1.76, 41.67], [5.06, 9.83, 41.44], [0.11, 3.69, 40.68], [3.0, 3.69, 40.68], [6.51, 1.16, 40.17], [3.62, 1.16, 40.18], [1.56, 2.25, 39.42], [5.06, 4.28, 39.19], [3.31, 4.71, 39.06], [6.81, 4.71, 39.06], [1.56, 0.08, 38.93], [5.06, 2.11, 38.7], [0.11, 3.19, 37.94], [3.0, 3.19, 37.95], [6.5, 0.66, 37.41], [3.62, 0.67, 37.41], [1.56, 4.66, 36.73], [5.06, 2.6, 36.43], [3.31, 2.18, 36.32], [6.81, 2.18, 36.3], [1.56, 1.72, 36.16], [5.05, 9.86, 35.92], [0.13, 3.72, 35.27], [2.99, 3.71, 35.27], [6.51, 1.17, 34.59], [3.6, 1.16, 34.56], [1.58, 2.21, 33.93], [5.08, 4.33, 33.61], [3.28, 4.59, 33.71], [6.87, 4.61, 33.71], [1.54, 0.13, 33.2], [5.06, 2.11, 32.86], [0.04, 3.15, 32.64], [3.09, 3.14, 32.58]], "relaxed_positions_A": [[3.63, 2.98, 6.66], [4.43, 6.13, 6.97], [6.03, 0.99, 6.89], [1.07, 0.02, 8.33], [2.44, 4.94, 8.26], [1.06, 2.72, 8.5], [2.29, 7.78, 8.48], [3.54, 0.64, 8.83], [6.98, 5.75, 8.67], [6.0, 8.73, 9.25], [4.6, 3.76, 9.5], [5.91, 1.49, 9.78], [4.61, 6.53, 9.74], [2.35, 5.33, 10.9], [1.09, 0.24, 10.95], [3.52, 8.26, 11.4], [0.01, 3.19, 11.46], [4.59, 1.06, 11.99], [5.92, 6.11, 11.99], [1.09, 4.87, 13.18], [2.41, 9.92, 13.18], [1.09, 7.62, 13.55], [2.42, 2.57, 13.55], [3.5, 5.63, 13.96], [0.0, 0.58, 13.96], [5.92, 3.63, 14.38], [4.59, 8.68, 14.38], [5.92, 6.38, 14.75], [4.6, 1.33, 14.75], [2.42, 0.09, 15.94], [1.09, 5.14, 15.94], [3.5, 3.01, 16.49], [0.0, 8.06, 16.49], [4.59, 5.92, 17.03], [5.92, 0.87, 17.03], [1.09, 9.73, 18.23], [2.41, 4.68, 18.23], [1.09, 2.38, 18.6], [2.42, 7.43, 18.6], [3.5, 0.38, 19.01], [0.0, 5.44, 19.01], [5.92, 8.49, 19.42], [4.59, 3.44, 19.42], [5.92, 1.14, 19.8], [4.6, 6.19, 19.8], [2.42, 4.95, 20.99], [1.09, 10.0, 20.99], [3.5, 7.87, 21.54], [0.0, 2.81, 21.54], [4.59, 0.68, 22.08], [5.92, 5.73, 22.08], [1.09, 4.49, 23.28], [2.41, 9.54, 23.28], [1.09, 7.24, 23.65], [2.42, 2.19, 23.65], [3.5, 5.24, 24.06], [0.0, 0.19, 24.06], [5.92, 3.25, 24.47], [4.59, 8.3, 24.47], [5.92, 6.0, 24.85], [4.6, 0.95, 24.85], [2.46, 9.8, 26.06], [1.05, 4.77, 26.06], [3.59, 2.66, 26.59], [0.01, 7.7, 26.59], [4.56, 5.57, 27.11], [5.74, 0.39, 27.16], [1.1, 9.36, 28.32], [2.32, 4.26, 28.36], [1.1, 1.9, 28.06], [2.6, 7.27, 28.82], [3.44, 0.21, 29.5], [0.1, 5.55, 29.13], [5.71, 8.31, 29.51], [4.67, 3.22, 29.42], [5.92, 0.93, 29.81], [4.67, 5.93, 29.75], [2.71, 4.89, 31.0], [0.87, 9.68, 30.97], [0.45, 2.95, 30.55], [6.7, 6.43, 50.94], [3.43, 6.44, 50.94], [1.56, 7.37, 50.45], [5.07, 9.38, 50.33], [3.38, 9.94, 49.99], [6.75, 9.94, 49.99], [1.56, 4.75, 50.32], [5.07, 7.27, 49.75], [0.1, 8.32, 48.9], [3.03, 8.32, 48.9], [6.55, 5.74, 48.37], [3.58, 5.74, 48.37], [1.56, 9.67, 47.66], [5.07, 7.67, 47.42], [3.32, 7.26, 47.3], [6.82, 7.26, 47.3], [1.56, 6.83, 47.17], [5.07, 4.79, 46.92], [0.12, 8.76, 46.16], [3.0, 8.76, 46.16], [6.51, 6.24, 45.66], [3.62, 6.24, 45.66], [1.56, 7.32, 44.9], [5.07, 9.35, 44.67], [3.32, 9.78, 44.55], [6.82, 9.78, 44.55], [1.56, 5.15, 44.42], [5.07, 7.18, 44.19], [0.12, 8.27, 43.43], [3.01, 8.27, 43.43], [6.51, 5.74, 42.92], [3.62, 5.75, 42.92], [1.56, 9.71, 42.16], [5.07, 7.68, 41.93], [3.32, 7.25, 41.81], [6.82, 7.25, 41.81], [1.56, 6.83, 41.68], [5.07, 4.8, 41.45], [0.12, 8.76, 40.69], [3.01, 8.76, 40.69], [6.51, 6.24, 40.18], [3.62, 6.24, 40.18], [1.56, 7.32, 39.42], [5.07, 9.35, 39.19], [3.32, 9.78, 39.07], [6.82, 9.78, 39.07], [1.56, 5.15, 38.94], [5.07, 7.18, 38.71], [0.12, 8.26, 37.96], [3.01, 8.26, 37.96], [6.52, 5.75, 37.41], [3.62, 5.75, 37.42], [1.56, 9.69, 36.73], [5.07, 7.69, 36.44], [3.32, 7.25, 36.27], [6.81, 7.25, 36.26], [1.56, 6.82, 36.14], [5.07, 4.82, 35.93], [0.12, 8.8, 35.24], [3.0, 8.8, 35.25], [6.5, 6.25, 34.57], [3.64, 6.24, 34.59], [1.57, 7.26, 33.84], [5.06, 9.5, 33.56], [3.24, 9.66, 33.66], [6.86, 9.68, 33.68], [1.57, 5.15, 33.3], [5.0, 7.27, 32.73], [0.04, 8.24, 32.55], [3.07, 8.24, 32.59], [6.7, 1.38, 50.94], [3.43, 1.38, 50.94], [1.56, 2.31, 50.45], [5.07, 4.33, 50.33], [3.38, 4.89, 49.99], [6.75, 4.89, 49.99], [1.56, 9.8, 50.32], [5.07, 2.22, 49.75], [0.1, 3.27, 48.9], [3.03, 3.27, 48.9], [6.55, 0.68, 48.37], [3.58, 0.68, 48.37], [1.56, 4.62, 47.66], [5.07, 2.62, 47.42], [3.32, 2.21, 47.3], [6.82, 2.21, 47.3], [1.56, 1.78, 47.17], [5.07, 9.85, 46.92], [0.12, 3.71, 46.16], [3.0, 3.71, 46.16], [6.51, 1.18, 45.66], [3.62, 1.19, 45.66], [1.56, 2.27, 44.9], [5.07, 4.3, 44.67], [3.32, 4.73, 44.55], [6.82, 4.73, 44.55], [1.56, 0.1, 44.42], [5.07, 2.13, 44.19], [0.12, 3.22, 43.43], [3.01, 3.22, 43.43], [6.51, 0.69, 42.92], [3.62, 0.69, 42.92], [1.56, 4.66, 42.16], [5.07, 2.63, 41.93], [3.32, 2.2, 41.81], [6.82, 2.2, 41.81], [1.56, 1.78, 41.68], [5.07, 9.85, 41.45], [0.12, 3.71, 40.69], [3.01, 3.71, 40.69], [6.51, 1.18, 40.18], [3.62, 1.19, 40.18], [1.56, 2.27, 39.42], [5.07, 4.3, 39.19], [3.32, 4.73, 39.07], [6.82, 4.73, 39.07], [1.56, 0.1, 38.94], [5.07, 2.13, 38.71], [0.12, 3.21, 37.96], [3.01, 3.21, 37.96], [6.51, 0.69, 37.42], [3.62, 0.69, 37.42], [1.57, 4.67, 36.73], [5.07, 2.62, 36.44], [3.31, 2.2, 36.31], [6.82, 2.2, 36.31], [1.56, 1.75, 36.18], [5.06, 9.88, 35.91], [0.14, 3.74, 35.28], [3.0, 3.73, 35.27], [6.52, 1.2, 34.61], [3.61, 1.19, 34.59], [1.58, 2.23, 33.93], [5.08, 4.32, 33.66], [3.29, 4.62, 33.71], [6.87, 4.63, 33.71], [1.56, 0.15, 33.23], [5.07, 2.13, 32.88], [0.03, 3.17, 32.64], [3.1, 3.14, 32.58]], "largest_force_eV_per_A": 0.031}, "notes_on_the_results": {"warnings": ["Alone, the slab of RuIn₃ has states deep in its gap, as a face that isn't fully reconstructed does. Its bare levels, the dipole and the work may therefore be far from a real surface's, and so may the line-up where the crystals hardly bond.", "In the slab of YAlO₃, the elements' potentials have shifted from the bulk's by amounts that differ by 0.44 eV, and their mean places its edges.", "The joined cell has next to no gap in r²SCAN, so the offsets depend on how the states there are filled.", "The joined cell has rearranged, moving an atom of In in RuIn₃ by 1.3 Å, and another search could end elsewhere."]}, "run_times": ["structure search with the learned potential PET-MAD and D3 (220 atoms): 673 s on 16 vCPUs (AMD EPYC).", "r²SCAN+rVV10 potentials and edges of a bulk crystal in our DFT code, 2 runs (16 to 20 atoms): 7 to 11 s each on 16 vCPUs (AMD EPYC).", "HSE06 band edges of a bulk crystal in our DFT code (16 atoms): 5 s on 60 vCPUs (AMD EPYC).", "HSE06 band edges of a bulk crystal in our DFT code (20 atoms): 8 s on 16 vCPUs (AMD EPYC).", "r²SCAN+rVV10 relaxation of a slab in our DFT code, 7 runs (80 to 220 atoms): 71 to 1,049 s each on 16 vCPUs (AMD EPYC, Intel Xeon).", "r²SCAN+rVV10 single point of a slab in our DFT code, 7 runs (80 to 220 atoms): 51 to 677 s each on 16 vCPUs (AMD EPYC, Intel Xeon)."]}